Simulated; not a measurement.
{"material": "I-42d AgInS₂(101) on I4/mmm Sr₄As₂O(110)", "family": "junctions of semiconductors and insulators", "design": {"substrate": "Sr4As2O", "film": "AgInS2", "fit": 1}, "method": "One abrupt interface between two stoichiometric slabs in vacuum, at 0 K, with the film strained to the substrate. Indices are on the axes of each space group's standard setting. Each crystal was relaxed beforehand in r²SCAN+rVV10 in VASP. The learned potential PET-MAD ranked its faces and endings, and with D3 chose the arrangement, and but for magnetic metals and some other magnets set the film's thinning and inner displacements and each slab's far face, which DFT holds as they are. r²SCAN+rVV10 in our DFT code (PAW, 480 eV, dipole correction) relaxed up to 6 Å on each side of the interface, and the same atoms of each slab alone, for up to three pairs of endings. The values are those of the pair with the highest work of separation less the cost of its two cuts, which is the potential's less what the bare slabs gain in DFT. Band edges are those of the unstrained bulk crystals in HSE06, plus any spin–orbit shift from r²SCAN in VASP, lined up by the atoms' potentials in each slab's middle, and followed to the interface along any field there.", "check_against_measurements": {"summary": "The valence offsets were compared with published measurements on 103 pairs, whatever face was measured, and the conduction offsets on 40, many of them derived from measured gaps. They were 0.91 and 0.93 eV off (root mean square). Half of the valence offsets were within 0.38 eV, but 19 missed by over 1 eV, and the worst by 3.9 eV. Sorted afterwards, those with a face that is said to be made neutral by a partly filled plane, or with a warning of a field, did no better than predicting no change, and those with a gap of over 6 eV were about 1.2 eV off. The work and the dipole are unchecked. About a fifth of the library was added after this comparison: most of its magnets, ordered alloys and semimetals, every crystal of over 24 atoms, and those with Pr, Nd or a noble gas.", "properties": {"valence offset": {"bar": "missed, with a mean error in a change of 0.92 eV, against a bar of 0.35 and 1.76 for predicting no change", "least_change_taken_as_resolved": "0.95 eV"}, "conduction offset": {"bar": "missed, with a mean error in a change of 0.70 eV, against a bar of 0.35 and 1.42 for predicting no change", "least_change_taken_as_resolved": "0.95 eV"}}}, "known_limit": "Our DFT code often warns that a k-mesh, which is shifted off Γ, lacks the crystal's symmetry. For 107 bulk crystals with that warning, the HSE06 gaps were within 0.1 eV of VASP's. Its effect on the slabs is untested.", "warnings": ["Nothing tests how far the two crystals would react in time, or whether this interface could be grown. Other faces, endings or oxygen contents can give very different values."], "caution": "Some of these results are doubtful; see the notes after them.", "substrate": {"formula": "Sr4As2O", "space_group": "I4/mmm", "lattice_lengths_A": [4.839, 4.839, 16.302], "face": "(110)", "cells_in_the_ending": 1, "outer_planes_before_relaxing": "Sr, Sr₂As₂O at 1.7 Å (the cut goes through a plane of Sr₂, and leaves it partly filled, with Sr)", "on_the_relaxed_bare_face": "each element's outermost atom lies at a depth of 0.0 Å for Sr, 1.3 Å for O and 1.6 Å for As", "hse06_gap_eV": 1.75, "r2scan_rvv10_gap_without_spin_orbit_coupling_eV": 1.52, "spin_orbit_coupling_included": true, "bare_ionisation_energy_eV": 2.48, "bare_electron_affinity_eV": 0.73}, "film": {"formula": "AgInS2", "space_group": "I-42d", "lattice_lengths_A": [5.877, 5.877, 11.228], "face": "(101)", "cells_in_the_ending": 1, "outer_planes_before_relaxing": "S, In at 0.6 Å, S at 1.2 Å, In at 1.9 Å", "on_the_relaxed_bare_face": "each element's outermost atom lies at a depth of 0.0 Å for S, 1.2 Å for In and 2.9 Å for Ag", "note": "The lattice lengths are the unstrained crystal's, and the bare levels the strained film's.", "hse06_gap_eV": 1.45, "r2scan_rvv10_gap_without_spin_orbit_coupling_eV": 0.78, "spin_orbit_coupling_included": true, "bare_ionisation_energy_eV": 6.43, "bare_electron_affinity_eV": 4.98}, "fit": "3 cells of AgInS₂(101) on 2 of Sr₄As₂O(110), with [11-1] along [1-10], in 111.6 Å² and 218 atoms; the film is strained by +2.3% and −2.4% in the plane and +0.1% along its normal", "values": {"valence_offset_eV": -1.01, "conduction_offset_eV": -1.3, "work_of_separation_J_per_m2": 1.18, "shortest_distance_across_A": 2.58, "interface_dipole_eV": 2.94, "alignment": "staggered (type II), with the lower conduction edge in AgInS₂ and the higher valence edge in Sr₄As₂O"}, "standard_errors": {}, "definitions": {"valence_offset_eV": "The film's valence edge less the substrate's.", "conduction_offset_eV": "The film's conduction edge less the substrate's.", "work_of_separation_J_per_m2": "The energy to part the interface into two relaxed slabs, with the film still strained.", "shortest_distance_across_A": "The shortest distance between an atom of the substrate and one of the film.", "interface_dipole_eV": "How far joining raises the film's levels against the substrate's, from where a common vacuum level puts them."}, "search": ["the learned potential PET-MAD, with D3's dispersion, relaxed 32 placings of 2 pairs of endings, and has a work of separation of 1.17 J/m² for this one", "Sr₄As₂O ends, before relaxing and in one cell of its face, in Sr, Sr₂As₂O at 1.7 Å (the cut goes through a plane of Sr₂, and leaves it partly filled, with Sr)", "AgInS₂ ends, before relaxing and in one cell of its face, in S, In at 0.6 Å, S at 1.2 Å, In at 1.9 Å"], "other_endings": ["in the same DFT with AgInS₂ ending in Ag, S at 0.7 Å, Ag at 1.3 Å, S at 2.0 Å, which ranks 0.14 J/m² behind: valence offset −1.32 eV, conduction offset −1.62 eV, dipole +2.44 eV and work of separation 1.06 J/m², with a bare ionisation energy of 6.24 eV for AgInS₂ and Ag–As nearest across (its joined cell's furthest atom, of Ag, moved 3.43 Å; less sure, for a field in a slab, charge in r²SCAN's own bands, a rearranged joined cell and the start of a reaction or of mixing)"], "bonding": "shortest distance across 2.58 Å (In–As, the film's atom first); contacts within 1.17 times their covalent radii and 0.7 Å of both atoms' shortest: In–As 2.7 per nm² at 2.58–2.65 Å, S–Sr 9.9 per nm² at 2.84–3.45 Å, In–Sr 0.9 per nm² at 3.27 Å", "structure": {"cell_A": [[6.843, 0.0, 0.0], [0.0, 16.302, 0.0], [0.0, 0.0, 64.0]], "symbols": "Sr Sr Sr As As O Sr Sr Sr Sr As As O Sr Sr Sr Sr As As O Sr Sr Sr Sr As As O Sr Sr Sr Sr As As O Sr Sr Sr Sr As As O Sr Sr Sr Sr As As O Sr Sr Sr Sr As As O Sr Sr Sr Sr As As O Sr Sr Sr Sr As As O Sr Sr Sr Sr As As O Sr Sr Sr Sr As As O Sr Sr Sr Sr As As O Sr Sr Sr Sr As As O Sr Ag S Ag S In S In S Ag S Ag S In S In S Ag S Ag S In S In S Ag S Ag S In S In S Ag S Ag S In S In S Ag S Ag S In S In S Ag S Ag S In S In S Ag S Ag S In S In S Ag S Ag S In S In S Ag S Ag S In S In S Ag S Ag S In S In S Ag S Ag S In S In S Ag S Ag S In S In S Ag S Ag S In S In S Ag S Ag S In S In S", "substrate_atoms": 98, "positions_from_the_learned_potential_A": [[4.74, 16.29, 7.46], [0.09, 2.76, 9.11], [3.52, 5.4, 9.1], [0.15, 5.84, 9.07], [3.57, 2.3, 9.07], [6.67, 16.28, 8.82], [1.85, 16.3, 10.32], [5.26, 16.3, 10.75], [3.4, 2.8, 12.33], [6.82, 5.35, 12.33], [3.48, 5.92, 12.33], [0.06, 2.22, 12.33], [3.4, 16.3, 12.28], [5.13, 0.0, 13.99], [1.71, 0.0, 13.99], [6.84, 2.82, 15.7], [3.42, 5.33, 15.7], [6.84, 5.94, 15.7], [3.42, 2.21, 15.7], [0.0, 0.0, 15.7], [1.71, 0.0, 17.41], [5.13, 0.0, 17.41], [3.42, 2.82, 19.12], [0.0, 5.33, 19.12], [3.42, 5.94, 19.12], [0.0, 2.21, 19.12], [3.42, 0.0, 19.12], [5.13, 0.0, 20.83], [1.71, 0.0, 20.83], [6.84, 2.82, 22.54], [3.42, 5.33, 22.54], [0.0, 5.94, 22.54], [3.42, 2.21, 22.54], [0.0, 0.0, 22.54], [1.71, 0.0, 24.25], [5.13, 0.0, 24.25], [3.38, 2.8, 25.83], [6.82, 5.22, 25.82], [3.5, 5.9, 25.77], [0.1, 2.18, 25.9], [3.39, 0.14, 26.07], [5.3, 0.11, 27.54], [1.84, 0.05, 28.15], [0.51, 3.17, 29.74], [3.83, 5.63, 29.01], [0.15, 5.88, 28.74], [4.1, 2.49, 29.53], [6.7, 15.64, 29.2], [5.37, 16.26, 30.98], [1.32, 8.14, 7.46], [3.51, 10.91, 9.11], [0.1, 13.55, 9.1], [3.57, 13.99, 9.07], [0.15, 10.46, 9.07], [3.25, 8.13, 8.82], [5.27, 8.15, 10.32], [1.84, 8.15, 10.75], [6.82, 10.95, 12.33], [3.4, 13.5, 12.33], [0.06, 14.08, 12.33], [3.48, 10.38, 12.33], [6.82, 8.15, 12.28], [1.71, 8.15, 13.99], [5.13, 8.15, 13.99], [3.42, 10.98, 15.7], [0.0, 13.48, 15.7], [3.42, 14.09, 15.7], [0.0, 10.37, 15.7], [3.42, 8.15, 15.7], [5.13, 8.15, 17.41], [1.71, 8.15, 17.41], [6.84, 10.98, 19.12], [3.42, 13.48, 19.12], [6.84, 14.09, 19.12], [3.42, 10.37, 19.12], [0.0, 8.15, 19.12], [1.71, 8.15, 20.83], [5.13, 8.15, 20.83], [3.42, 10.98, 22.54], [0.0, 13.48, 22.54], [3.42, 14.09, 22.54], [0.0, 10.37, 22.54], [3.42, 8.15, 22.54], [5.13, 8.15, 24.25], [1.71, 8.15, 24.25], [6.83, 10.95, 25.73], [3.32, 13.46, 25.99], [6.8, 14.07, 25.85], [3.46, 10.42, 25.82], [0.0, 8.47, 25.89], [1.85, 8.17, 27.5], [5.27, 8.3, 27.76], [3.46, 10.51, 29.89], [6.76, 13.31, 29.07], [3.24, 13.91, 29.39], [0.27, 10.16, 29.31], [3.39, 8.12, 29.26], [1.24, 7.4, 31.01], [6.16, 0.1, 55.92], [3.26, 13.16, 56.54], [3.67, 1.45, 55.16], [2.03, 3.47, 54.84], [4.17, 13.85, 54.39], [3.08, 15.97, 53.59], [0.72, 15.62, 52.94], [6.49, 1.46, 52.4], [4.08, 0.97, 51.63], [2.99, 3.18, 51.04], [0.61, 2.59, 50.31], [4.06, 15.65, 49.67], [1.74, 15.09, 49.05], [0.61, 0.91, 48.42], [5.12, 0.48, 47.75], [1.74, 13.49, 47.17], [1.63, 2.14, 46.42], [5.1, 15.22, 45.83], [2.72, 14.63, 45.1], [1.61, 0.52, 44.46], [6.13, 16.26, 43.84], [2.72, 12.94, 43.21], [2.67, 1.65, 42.54], [1.57, 3.79, 41.96], [3.74, 14.17, 41.21], [2.65, 0.08, 40.62], [0.27, 15.8, 39.89], [3.72, 12.55, 39.25], [3.68, 1.13, 38.63], [2.55, 3.24, 38.0], [0.22, 2.81, 37.33], [3.58, 15.77, 36.82], [1.28, 15.08, 35.87], [0.23, 1.13, 35.51], [4.62, 0.97, 35.05], [1.23, 13.63, 33.83], [1.22, 2.23, 33.57], [4.22, 15.35, 33.39], [2.37, 14.66, 31.79], [1.25, 0.72, 31.63], [1.6, 5.54, 55.92], [5.54, 2.29, 56.54], [5.95, 6.88, 55.16], [4.31, 8.9, 54.84], [6.45, 2.98, 54.39], [5.36, 5.1, 53.59], [3.0, 4.75, 52.94], [1.92, 6.9, 52.4], [6.36, 6.4, 51.63], [5.28, 8.61, 51.04], [2.89, 8.03, 50.31], [6.34, 4.78, 49.67], [4.02, 4.22, 49.05], [2.9, 6.34, 48.42], [0.56, 5.91, 47.75], [4.03, 2.62, 47.17], [3.91, 7.57, 46.42], [0.54, 4.35, 45.83], [5.0, 3.76, 45.1], [3.89, 5.95, 44.46], [1.57, 5.39, 43.84], [5.0, 2.08, 43.21], [4.95, 7.08, 42.54], [3.85, 9.22, 41.96], [6.02, 3.31, 41.21], [4.93, 5.52, 40.62], [2.55, 4.93, 39.89], [6.0, 1.68, 39.25], [5.96, 6.56, 38.63], [4.83, 8.68, 38.0], [2.5, 8.25, 37.33], [6.09, 5.01, 36.65], [3.61, 4.65, 36.19], [2.5, 6.75, 35.35], [0.24, 5.94, 34.41], [3.48, 2.97, 34.18], [3.81, 7.79, 33.53], [0.0, 4.18, 32.55], [4.4, 3.58, 31.97], [3.52, 5.92, 31.89], [3.88, 10.97, 55.92], [0.97, 7.73, 56.54], [1.39, 12.32, 55.16], [6.59, 14.33, 54.84], [1.89, 8.41, 54.39], [0.8, 10.53, 53.59], [5.28, 10.19, 52.94], [4.21, 12.33, 52.4], [1.8, 11.84, 51.63], [0.71, 14.05, 51.04], [5.17, 13.46, 50.31], [1.78, 10.22, 49.67], [6.3, 9.66, 49.05], [5.18, 11.77, 48.42], [2.84, 11.34, 47.75], [6.31, 8.05, 47.17], [6.19, 13.0, 46.42], [2.82, 9.78, 45.83], [0.44, 9.19, 45.1], [6.17, 11.38, 44.46], [3.85, 10.83, 43.84], [0.44, 7.51, 43.21], [0.39, 12.51, 42.54], [6.13, 14.65, 41.96], [1.46, 8.74, 41.21], [0.37, 10.95, 40.62], [4.83, 10.36, 39.89], [1.44, 7.12, 39.25], [1.4, 12.0, 38.63], [0.27, 14.11, 38.0], [4.78, 13.68, 37.33], [1.37, 10.38, 36.72], [5.88, 9.63, 35.86], [4.71, 11.97, 35.54], [2.31, 11.44, 34.58], [6.19, 8.43, 33.59], [5.61, 13.37, 33.77], [2.51, 9.78, 32.62], [0.03, 10.32, 31.9], [5.37, 12.22, 31.65]], "relaxed_positions_A": [[4.74, 16.29, 7.46], [0.09, 2.76, 9.11], [3.52, 5.4, 9.1], [0.15, 5.84, 9.07], [3.57, 2.3, 9.07], [6.67, 16.28, 8.82], [1.85, 16.3, 10.32], [5.26, 16.3, 10.75], [3.4, 2.8, 12.33], [6.82, 5.35, 12.33], [3.48, 5.92, 12.33], [0.06, 2.22, 12.33], [3.4, 16.3, 12.28], [5.13, 0.0, 13.99], [1.71, 0.0, 13.99], [6.84, 2.82, 15.7], [3.42, 5.33, 15.7], [6.84, 5.94, 15.7], [3.42, 2.21, 15.7], [0.0, 0.0, 15.7], [1.71, 0.0, 17.41], [5.13, 0.0, 17.41], [3.42, 2.82, 19.12], [0.0, 5.33, 19.12], [3.42, 5.94, 19.12], [0.0, 2.21, 19.12], [3.42, 0.0, 19.12], [5.13, 0.0, 20.83], [1.71, 0.0, 20.83], [6.84, 2.82, 22.54], [3.42, 5.33, 22.54], [0.0, 5.94, 22.54], [3.42, 2.21, 22.54], [0.0, 0.0, 22.54], [1.71, 0.0, 24.25], [5.13, 0.0, 24.25], [3.36, 2.8, 25.82], [6.81, 5.22, 25.81], [3.5, 5.91, 25.79], [0.1, 2.17, 25.95], [3.38, 0.09, 26.08], [5.27, 0.12, 27.57], [1.78, 0.0, 28.09], [0.49, 3.14, 29.71], [3.81, 5.61, 29.01], [0.14, 5.86, 28.75], [4.08, 2.49, 29.6], [6.67, 15.62, 29.23], [5.34, 16.24, 31.02], [1.32, 8.14, 7.46], [3.51, 10.91, 9.11], [0.1, 13.55, 9.1], [3.57, 13.99, 9.07], [0.15, 10.46, 9.07], [3.25, 8.13, 8.82], [5.27, 8.15, 10.32], [1.84, 8.15, 10.75], [6.82, 10.95, 12.33], [3.4, 13.5, 12.33], [0.06, 14.08, 12.33], [3.48, 10.38, 12.33], [6.82, 8.15, 12.28], [1.71, 8.15, 13.99], [5.13, 8.15, 13.99], [3.42, 10.98, 15.7], [0.0, 13.48, 15.7], [3.42, 14.09, 15.7], [0.0, 10.37, 15.7], [3.42, 8.15, 15.7], [5.13, 8.15, 17.41], [1.71, 8.15, 17.41], [6.84, 10.98, 19.12], [3.42, 13.48, 19.12], [6.84, 14.09, 19.12], [3.42, 10.37, 19.12], [0.0, 8.15, 19.12], [1.71, 8.15, 20.83], [5.13, 8.15, 20.83], [3.42, 10.98, 22.54], [0.0, 13.48, 22.54], [3.42, 14.09, 22.54], [0.0, 10.37, 22.54], [3.42, 8.15, 22.54], [5.13, 8.15, 24.25], [1.71, 8.15, 24.25], [6.83, 10.95, 25.73], [3.34, 13.48, 25.95], [6.8, 14.07, 25.89], [3.46, 10.42, 25.87], [-0.0, 8.47, 25.91], [1.84, 8.16, 27.5], [5.26, 8.29, 27.77], [3.44, 10.52, 29.86], [6.75, 13.28, 29.08], [3.21, 13.91, 29.45], [0.24, 10.13, 29.33], [3.35, 8.1, 29.3], [1.27, 7.41, 30.97], [6.2, 0.14, 55.94], [3.29, 13.2, 56.56], [3.71, 1.49, 55.19], [2.06, 3.51, 54.87], [4.2, 13.89, 54.41], [3.11, 16.01, 53.62], [0.75, 15.66, 52.97], [6.52, 1.5, 52.42], [4.11, 1.01, 51.66], [3.03, 3.22, 51.06], [0.65, 2.63, 50.34], [4.1, 15.69, 49.7], [1.77, 15.13, 49.07], [0.65, 0.95, 48.44], [5.16, 0.52, 47.77], [1.78, 13.53, 47.19], [1.66, 2.18, 46.44], [5.14, 15.26, 45.85], [2.76, 14.67, 45.13], [1.64, 0.56, 44.49], [6.16, 16.3, 43.86], [2.76, 12.98, 43.23], [2.71, 1.68, 42.56], [1.61, 3.83, 41.98], [3.77, 14.21, 41.23], [2.69, 0.12, 40.64], [0.3, 15.84, 39.92], [3.75, 12.59, 39.28], [3.71, 1.17, 38.65], [2.59, 3.28, 38.02], [0.25, 2.85, 37.35], [3.61, 15.81, 36.85], [1.33, 15.12, 35.87], [0.25, 1.17, 35.54], [4.66, 0.97, 35.05], [1.19, 13.64, 33.86], [1.24, 2.24, 33.57], [4.18, 15.33, 33.44], [2.33, 14.66, 31.81], [1.23, 0.71, 31.65], [1.64, 5.58, 55.94], [5.57, 2.33, 56.56], [5.99, 6.92, 55.19], [4.34, 8.94, 54.87], [6.48, 3.02, 54.41], [5.4, 5.14, 53.62], [3.03, 4.79, 52.97], [1.96, 6.94, 52.42], [6.4, 6.44, 51.66], [5.31, 8.65, 51.06], [2.93, 8.07, 50.34], [6.38, 4.82, 49.7], [4.05, 4.26, 49.07], [2.93, 6.38, 48.44], [0.6, 5.95, 47.77], [4.06, 2.66, 47.19], [3.94, 7.61, 46.44], [0.58, 4.39, 45.85], [5.04, 3.8, 45.13], [3.92, 5.99, 44.49], [1.6, 5.43, 43.86], [5.04, 2.11, 43.23], [4.99, 7.12, 42.56], [3.89, 9.26, 41.98], [6.05, 3.34, 41.23], [4.97, 5.56, 40.64], [2.58, 4.97, 39.92], [6.03, 1.72, 39.28], [5.99, 6.6, 38.65], [4.87, 8.72, 38.02], [2.53, 8.29, 37.35], [6.1, 5.04, 36.68], [3.64, 4.66, 36.14], [2.52, 6.8, 35.37], [0.26, 5.96, 34.42], [3.5, 2.96, 34.19], [3.8, 7.8, 33.51], [0.02, 4.19, 32.57], [4.43, 3.59, 31.98], [3.52, 5.92, 31.91], [3.92, 11.01, 55.94], [1.01, 7.77, 56.56], [1.42, 12.36, 55.19], [6.62, 14.37, 54.87], [1.92, 8.45, 54.41], [0.83, 10.57, 53.62], [5.32, 10.23, 52.97], [4.24, 12.37, 52.42], [1.83, 11.88, 51.66], [0.75, 14.09, 51.06], [5.21, 13.5, 50.34], [1.81, 10.26, 49.7], [6.34, 9.7, 49.07], [5.21, 11.81, 48.44], [2.88, 11.38, 47.77], [6.34, 8.09, 47.19], [6.22, 13.04, 46.44], [2.86, 9.82, 45.85], [0.47, 9.23, 45.13], [6.2, 11.42, 44.49], [3.88, 10.87, 43.86], [0.48, 7.55, 43.23], [0.42, 12.55, 42.56], [6.17, 14.69, 41.98], [1.49, 8.78, 41.23], [0.4, 10.99, 40.64], [4.86, 10.4, 39.92], [1.47, 7.16, 39.28], [1.43, 12.04, 38.65], [0.3, 14.15, 38.02], [4.81, 13.72, 37.35], [1.41, 10.41, 36.76], [5.94, 9.7, 35.87], [4.71, 11.99, 35.58], [2.33, 11.48, 34.6], [6.18, 8.43, 33.63], [5.58, 13.36, 33.77], [2.51, 9.8, 32.64], [0.02, 10.28, 31.9], [5.36, 12.19, 31.66]], "largest_force_eV_per_A": 0.034}, "notes_on_the_results": {"warnings": ["Sr₄As₂O's bare levels, and so the dipole, are those of its partly filled plane, and may be far from a real surface's. So may the line-up, where the crystals hardly bond.", "The slab of AgInS₂ carries a field, by which its levels are put 0.23 eV lower at the interface than in its middle. The values are less sure for that."]}, "run_times": ["structure search with the learned potential PET-MAD and D3 (218 atoms): 596 s on 16 vCPUs (AMD EPYC).", "r²SCAN+rVV10 potentials and edges of a bulk crystal in our DFT code, 2 runs (7 to 8 atoms): 7 to 9 s each on 16 vCPUs (AMD EPYC, Intel Xeon).", "HSE06 band edges of a bulk crystal in our DFT code, 2 runs (7 to 8 atoms): 8 to 20 s each on 16 vCPUs (AMD EPYC).", "r²SCAN+rVV10 relaxation of a slab in our DFT code, 5 runs (98 to 218 atoms): 122 to 1,557 s each on 16 vCPUs (Intel Xeon).", "r²SCAN+rVV10 single point of a slab in our DFT code, 2 runs (218 atoms): 353 to 401 s each on 60 vCPUs (Intel Xeon).", "r²SCAN+rVV10 single point of a slab in our DFT code, 3 runs (98 to 120 atoms): 132 to 233 s each on 16 vCPUs (Intel Xeon)."]}